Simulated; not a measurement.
{"formula": "TaNb6Ni6", "space_group": "R-3m", "property": "orbital make-up of the electronic states", "method": {"name": "r²SCAN, with Löwdin's projections of the states", "program": "our DFT code", "known_error": "In our tests on 61 crystals, our DFT code and VASP agreed within 0.05 eV on a centre and 1 point on a share nine times in ten, but another choice of orbitals often changes a share by 10 to 60% of itself, and typically moves a centre by 0.1 eV, or by 0.3 for an early metal's d and 0.7 for a metal's p."}, "notes": ["Our DFT code projects the states on free atoms' orbitals, made orthogonal by Löwdin's method, and our own script averages over energy, so counts and shares are approximate.", "A shell's centre is the mean energy of the middle 80% of its filled states, over all its element's atoms, and its marks are the means around their 10% and 90% points. Its count includes its share of the bonds, so a formally empty shell has one too.", "Energies are from the Fermi level, and states are counted down to −12 eV, or −17 for Ta 5d and Nb 4d. A shell may have gaps between its marks, so its centre is a mean and needn't be a level. Weight in a distant band can pull a mark far out, and the centre too.", "Densities of states are of both spins, and are converged to about 5%, except beside narrow peaks and in dips. Those at the Fermi level are averaged over about 0.1 eV, so beside a steep edge they take in its tail.", "The rest of the states lies in shells that aren't named, such as most elements' outer s, or in no orbital, as between the atoms. Most metals' empty p shells aren't projected on, so their neighbours' counts and shares take in part of that weight.", "These states are calculated without spin–orbit coupling, which would split Ta 5d."], "caution": "The crystal's structure or ground state is in some doubt; see the notes after the results.", "structure": {"cell": {"a": 4.907, "c": 26.784}, "sites": [["Ta", "3a", 0, 0, 0], ["Nb", "6c", 0, 0, 0.1642], ["Nb", "6c", 0, 0, 0.3472], ["Nb", "6c", 0, 0, 0.4514], ["Ni", "18h", 0.1634, 0.8366, 0.7445]], "relaxed_in": "r²SCAN", "starting_structure": "a guess, made by putting other elements into another crystal's structure, and relaxing or resizing it with learned potentials"}, "values": {"filled_shells": {"Ta 5d": {"electrons_per_atom": 4.2, "centre_eV": -2.73, "lower_mark_eV": -4.7, "upper_mark_eV": -0.6}, "Nb 4d": {"electrons_per_atom": 4.3, "centre_eV": -2.26, "lower_mark_eV": -4.5, "upper_mark_eV": -0.4}, "Ni 3d": {"electrons_per_atom": 8.7, "centre_eV": -2.47, "lower_mark_eV": -3.9, "upper_mark_eV": -1.0}}, "states_at_the_fermi_level_per_eV_per_atom": 0.89, "mean_states_per_eV_per_atom_in_ranges_from_the_fermi_level": {"−1.5 to 0 eV": 1.13, "−0.3 to 0 eV": 0.94, "0 to 0.3 eV": 0.92, "0 to 1.5 eV": 0.84}, "shares_at_the_fermi_level_percent": {"Nb 4d": 49, "Ni 3d": 37, "Ta 5d": 4, "the rest": 9}, "states_at_the_fermi_level_per_eV_per_atom_of_its_element": {"Ta 5d": 0.51, "Nb 4d": 0.95, "Ni 3d": 0.72}}, "ground_state": {"method": "r²SCAN", "program": "our DFT code", "energy_above_hull_meV_per_atom": 0, "magnetic_order": "ferromagnetic", "kind_of_order_is_decided_in_this_method": false}, "notes_on_the_results": {"notes": ["Within 1.5 eV of the Fermi level the density of states, per eV and atom and averaged over about 0.1 eV, is highest (1.89) at the lower end of that range. Within 1.5 eV of the Fermi level it is lowest (0.55) at +1.25 eV.", "The remaining notes are on the crystal's structure and ground state.", "The magnetic order is undecided, since the lowest states are too close to rank with confidence. DFT often gives a metal weak moments that the real one lacks, so this one's may not be real."]}, "run_times": {"this_property": ["Our DFT code, r²SCAN single point with density of states (13 atoms, 9×9×9 k-mesh, 16×16×16 k-mesh for the density of states, spin-polarised): 2.3 min on 16 vCPUs (AMD EPYC)."]}}